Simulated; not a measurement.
{"series": "Reactions with HF in the gas: protolysis, by its H–F, at a precursor's I", "what_changes": "the precursor, which may be a fragment of one or the product of its earlier exchanges, and may never have been made", "about": "These values are gathered from the members' own records, and the series may have further members that aren't given here. A pair of members is compared in the methods that have both. The methods disagree on it if two put it in opposite orders, each by more than any stated margin, and it's otherwise too close to tell if one is within that margin. Signs are counted likewise. A percentage is null where the mean size is within the margin. Agreement between methods doesn't show that they're right.", "quantities": [{"quantity": "the reaction's enthalpy at 298 K, in kJ/mol", "methods_and_checks": ["Single points in def2-TZVPD in PySCF, on ωB97X-D3(BJ) structures (or in a few cases ωB97X-V's) that the learned potential OrbMol-v2 proposed, with harmonic thermal terms. Each is one reaction of free molecules in the gas, which was listed by rule, and the pair may react faster in another way. Against measurements on small molecules, ωB97M-V missed three of our five marks. Its reaction enthalpies are off by 7 kJ/mol on average (8%) in 27 cases with no transition metal, which passed, and by 20 (24%) in 14 with one, which missed. Its 16 rates of abstraction are off threefold on average, which passed. Its 12 other rates are off twentyfold, and their changes between like cases by 106%, which missed. The worst are its only two of transition metals: Ti(NMe2)4 with NH3 is ten million times too slow, for no known reason, and Fe(CO)4 with H2, which changes spin, 20,000 times too fast. Its 20 activation energies are off by 7 kJ/mol (42%), which missed. In that order CCSD(T), which lacks that Ti case, is off by 6%, 16%, elevenfold, eightfold and 21%. Four more cases have no calculated rate. Nearly all the rates are of silanes and germanes, and none is of Mo, W, Ru, Rh or Ir, nor of an exchange between centres, a silylation, an addition to an oxo or a transfer of O."], "members": [{"member": "HfFI3 + HF → HfF2I2 + HI", "ωB97M-V": -44.0, "PW6B95-D3(BJ)": -34.1, "PBE0-D3(BJ)": -30.9, "r²SCAN-D4": -44.1}, {"member": "SiH2FI + HF → SiH2F2 + HI", "ωB97M-V": -72.6, "PW6B95-D3(BJ)": -68.8, "PBE0-D3(BJ)": -59.7, "r²SCAN-D4": -71.8}, {"member": "TaFI4 + HF → TaF2I3 + HI", "ωB97M-V": -65.9, "PW6B95-D3(BJ)": -47.3, "PBE0-D3(BJ)": -45.3, "r²SCAN-D4": -66.2}, {"member": "TiF2I2 + HF → TiF3I + HI", "ωB97M-V": -46.0, "PW6B95-D3(BJ)": -33.1, "PBE0-D3(BJ)": -32.0, "r²SCAN-D4": -40.5}, {"member": "TiFI3 + HF → TiF2I2 + HI", "ωB97M-V": -43.2, "PW6B95-D3(BJ)": -27.9, "PBE0-D3(BJ)": -27.5, "r²SCAN-D4": -38.8}], "agreement": {"margin": 4.0, "all methods": {"on_each_member's_sign": {"agree": 5, "disagree": 0}, "on_each_pair's_order": {"agree": 7, "disagree": 0, "too_close_to_tell": 3}}, "PW6B95-D3(BJ) against ωB97M-V": {"on_each_member's_sign": {"agree": 5, "disagree": 0}, "on_each_pair's_order": {"agree": 7, "disagree": 0, "too_close_to_tell": 3}, "mean_difference": 12.1, "mean_absolute_difference_as_percent_of_the_mean_size": 22.3, "mean_absolute_difference_in_changes_between_members_as_percent_of_their_mean_size": 43.4}, "PBE0-D3(BJ) against ωB97M-V": {"on_each_member's_sign": {"agree": 5, "disagree": 0}, "on_each_pair's_order": {"agree": 7, "disagree": 0, "too_close_to_tell": 3}, "mean_difference": 15.3, "mean_absolute_difference_as_percent_of_the_mean_size": 28.1, "mean_absolute_difference_in_changes_between_members_as_percent_of_their_mean_size": 22.3}, "r²SCAN-D4 against ωB97M-V": {"on_each_member's_sign": {"agree": 5, "disagree": 0}, "on_each_pair's_order": {"agree": 7, "disagree": 0, "too_close_to_tell": 3}, "mean_difference": 2.06, "mean_absolute_difference_as_percent_of_the_mean_size": 4.1, "mean_absolute_difference_in_changes_between_members_as_percent_of_their_mean_size": 20.0}}}, {"quantity": "the enthalpy of the fastest path's highest saddle over the free reactants at 298 K, in kJ/mol", "methods_and_checks": ["Single points in def2-TZVPD in PySCF, on ωB97X-D3(BJ) structures (or in a few cases ωB97X-V's) that the learned potential OrbMol-v2 proposed, with harmonic thermal terms. Each is one reaction of free molecules in the gas, which was listed by rule, and the pair may react faster in another way. Against measurements on small molecules, ωB97M-V missed three of our five marks. Its reaction enthalpies are off by 7 kJ/mol on average (8%) in 27 cases with no transition metal, which passed, and by 20 (24%) in 14 with one, which missed. Its 16 rates of abstraction are off threefold on average, which passed. Its 12 other rates are off twentyfold, and their changes between like cases by 106%, which missed. The worst are its only two of transition metals: Ti(NMe2)4 with NH3 is ten million times too slow, for no known reason, and Fe(CO)4 with H2, which changes spin, 20,000 times too fast. Its 20 activation energies are off by 7 kJ/mol (42%), which missed. In that order CCSD(T), which lacks that Ti case, is off by 6%, 16%, elevenfold, eightfold and 21%. Four more cases have no calculated rate. Nearly all the rates are of silanes and germanes, and none is of Mo, W, Ru, Rh or Ir, nor of an exchange between centres, a silylation, an addition to an oxo or a transfer of O."], "members": [{"member": "HfFI3 + HF → HfF2I2 + HI", "ωB97M-V": -2.5, "PW6B95-D3(BJ)": 2.0, "PBE0-D3(BJ)": -2.0, "r²SCAN-D4": -16.6}, {"member": "SiH2FI + HF → SiH2F2 + HI", "ωB97M-V": 79.0, "PW6B95-D3(BJ)": 79.4, "PBE0-D3(BJ)": 77.6, "r²SCAN-D4": 70.2}, {"member": "TaFI4 + HF → TaF2I3 + HI", "ωB97M-V": -1.1, "PW6B95-D3(BJ)": 3.8, "PBE0-D3(BJ)": 1.7, "r²SCAN-D4": -13.3}, {"member": "TiF2I2 + HF → TiF3I + HI", "ωB97M-V": 24.1, "PW6B95-D3(BJ)": 28.7, "PBE0-D3(BJ)": 23.1, "r²SCAN-D4": 9.9}, {"member": "TiFI3 + HF → TiF2I2 + HI", "ωB97M-V": 29.4, "PW6B95-D3(BJ)": 32.5, "PBE0-D3(BJ)": 27.1, "r²SCAN-D4": 13.9}], "agreement": {"margin": 4.0, "all methods": {"on_each_member's_sign": {"agree": 3, "disagree": 0, "too_close_to_tell": 2}, "on_each_pair's_order": {"agree": 8, "disagree": 0, "too_close_to_tell": 2}}, "PW6B95-D3(BJ) against ωB97M-V": {"on_each_member's_sign": {"agree": 3, "disagree": 0, "too_close_to_tell": 2}, "on_each_pair's_order": {"agree": 8, "disagree": 0, "too_close_to_tell": 2}, "mean_difference": 3.5, "mean_absolute_difference_as_percent_of_the_mean_size": 12.9, "mean_absolute_difference_in_changes_between_members_as_percent_of_their_mean_size": 5.4}, "PBE0-D3(BJ) against ωB97M-V": {"on_each_member's_sign": {"agree": 3, "disagree": 0, "too_close_to_tell": 2}, "on_each_pair's_order": {"agree": 8, "disagree": 0, "too_close_to_tell": 2}, "mean_difference": -0.28, "mean_absolute_difference_as_percent_of_the_mean_size": 5.9, "mean_absolute_difference_in_changes_between_members_as_percent_of_their_mean_size": 6.3}, "r²SCAN-D4 against ωB97M-V": {"on_each_member's_sign": {"agree": 3, "disagree": 0, "too_close_to_tell": 2}, "on_each_pair's_order": {"agree": 8, "disagree": 0, "too_close_to_tell": 2}, "mean_difference": -13.0, "mean_absolute_difference_as_percent_of_the_mean_size": 47.6, "mean_absolute_difference_in_changes_between_members_as_percent_of_their_mean_size": 8.0}}}]}